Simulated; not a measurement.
{"material": "P6₃/mmc WS₂(0001) on Pnma LaGaO₃(110)", "family": "junctions of semiconductors and insulators", "design": {"substrate": "LaGaO3", "film": "WS2", "fit": 1}, "method": "One abrupt interface between two stoichiometric slabs in vacuum, at 0 K, with the film strained to the substrate. Indices are on the axes of each space group's standard setting. Each crystal was relaxed beforehand in r²SCAN+rVV10 in VASP. The learned potential PET-MAD ranked its faces and endings, and with D3 chose the arrangement, and but for magnetic metals and some other magnets set the film's thinning and inner displacements and each slab's far face, which DFT holds as they are. r²SCAN+rVV10 in our DFT code (PAW, 480 eV, dipole correction) relaxed up to 6 Å on each side of the interface, and the same atoms of each slab alone, for up to three pairs of endings. The values are those of the pair with the highest work of separation less the cost of its two cuts, which is the potential's less what the bare slabs gain in DFT. Band edges are those of the unstrained bulk crystals in HSE06, plus any spin–orbit shift from r²SCAN in VASP, lined up by the atoms' potentials in each slab's middle, and followed to the interface along any field there.", "check_against_measurements": {"summary": "The valence offsets were compared with published measurements on 103 pairs, whatever face was measured, and the conduction offsets on 40, many of them derived from measured gaps. They were 0.91 and 0.93 eV off (root mean square). Half of the valence offsets were within 0.38 eV, but 19 missed by over 1 eV, and the worst by 3.9 eV. Sorted afterwards, those with a face that is said to be made neutral by a partly filled plane, or with a warning of a field, did no better than predicting no change, and those with a gap of over 6 eV were about 1.2 eV off. The work and the dipole are unchecked. About a fifth of the library was added after this comparison: most of its magnets, ordered alloys and semimetals, every crystal of over 24 atoms, and those with Pr, Nd or a noble gas.", "properties": {"valence offset": {"bar": "missed, with a mean error in a change of 0.92 eV, against a bar of 0.35 and 1.76 for predicting no change", "least_change_taken_as_resolved": "0.95 eV"}, "conduction offset": {"bar": "missed, with a mean error in a change of 0.70 eV, against a bar of 0.35 and 1.42 for predicting no change", "least_change_taken_as_resolved": "0.95 eV"}}}, "warnings": ["Nothing tests how far the two crystals would react in time, or whether this interface could be grown. Other faces, endings or oxygen contents can give very different values."], "caution": "Some of these results are doubtful; see the notes after them.", "substrate": {"formula": "LaGaO3", "space_group": "Pnma", "lattice_lengths_A": [5.491, 7.771, 5.51], "face": "(110)", "cells_in_the_ending": 1, "outer_planes_before_relaxing": "LaO₂, O at 0.3 Å, Ga₂ at 1.2 Å, LaO₃ at 2.2 Å (the cut goes through a plane of La₂O₅, and leaves it partly filled, with LaO₂)", "on_the_relaxed_bare_face": "each element's outermost atom lies at a depth of 0.0 Å for O, 0.0 Å for La and 1.0 Å for Ga", "hse06_gap_eV": 5.5, "r2scan_rvv10_gap_without_spin_orbit_coupling_eV": 4.46, "spin_orbit_coupling_included": true, "bare_ionisation_energy_eV": 7.04, "bare_electron_affinity_eV": 1.53}, "film": {"formula": "WS2", "space_group": "P6_3/mmc", "lattice_lengths_A": [3.167, 3.167, 12.419], "face": "(0001)", "cells_in_the_ending": 1, "outer_planes_before_relaxing": "S, W at 1.6 Å", "on_the_relaxed_bare_face": "each element's outermost atom lies at a depth of 0.0 Å for S and 1.6 Å for W", "note": "The lattice lengths are the unstrained crystal's, and the bare levels the strained film's.", "hse06_gap_eV": 1.5, "r2scan_rvv10_gap_without_spin_orbit_coupling_eV": 1.11, "spin_orbit_coupling_included": true, "bare_ionisation_energy_eV": 5.47, "bare_electron_affinity_eV": 3.96}, "fit": "6 cells of WS₂(0001) on 1 of LaGaO₃(110), with [1-100] along [001], in 52.4 Å² and 162 atoms; the film is strained by +0.4% and +0.1% in the plane and +0.4% along its normal", "values": {"valence_offset_eV": 1.61, "conduction_offset_eV": -2.39, "work_of_separation_J_per_m2": 0.38, "shortest_distance_across_A": 3.05, "interface_dipole_eV": 0.04, "alignment": "straddling (type I), with the lower conduction edge in WS₂ and the higher valence edge in WS₂"}, "standard_errors": {}, "definitions": {"valence_offset_eV": "The film's valence edge less the substrate's.", "conduction_offset_eV": "The film's conduction edge less the substrate's.", "work_of_separation_J_per_m2": "The energy to part the interface into two relaxed slabs, with the film still strained.", "shortest_distance_across_A": "The shortest distance between an atom of the substrate and one of the film.", "interface_dipole_eV": "How far joining raises the film's levels against the substrate's, from where a common vacuum level puts them."}, "search": ["the learned potential PET-MAD, with D3's dispersion, relaxed 48 placings of 3 pairs of endings, and has a work of separation of 0.47 J/m² for this one", "LaGaO₃ ends, before relaxing and in one cell of its face, in LaO₂, O at 0.3 Å, Ga₂ at 1.2 Å, LaO₃ at 2.2 Å (the cut goes through a plane of La₂O₅, and leaves it partly filled, with LaO₂)", "WS₂ ends, before relaxing and in one cell of its face, in S, W at 1.6 Å"], "other_endings": ["in the same DFT with LaGaO₃ ending in LaO₂, O at 0.4 Å, Ga₂ at 1.2 Å, LaO₃ at 2.2 Å (the cut goes through a plane of La₂O₅, and leaves it partly filled, with LaO₂), which ranks 0.02 J/m² behind: valence offset +1.61 eV, conduction offset −2.39 eV, dipole +0.11 eV and work of separation 0.39 J/m², with a bare ionisation energy of 6.97 eV for LaGaO₃ and S–O nearest across (its joined cell's furthest atom, of O, moved 1.06 Å; less sure, for a rearranged bare slab)", "in the same DFT with LaGaO₃ ending in LaO, O₂ at 0.3 Å, Ga₂ at 1.4 Å, LaO₃ at 2.4 Å (the cut goes through a plane of LaO₃, and leaves it partly filled, with LaO), which ranks 0.04 J/m² behind: valence offset +1.63 eV, conduction offset −2.37 eV, dipole +0.03 eV and work of separation 0.40 J/m², with a bare ionisation energy of 7.07 eV for LaGaO₃ and S–O nearest across (its joined cell's furthest atom, of O, moved 0.92 Å; less sure, for a rearranged bare slab)"], "bonding": "shortest distance across 3.05 Å (S–O, the film's atom first); contacts within 1.17 times their covalent radii and 0.7 Å of both atoms' shortest: S–La 5.7 per nm² at 3.28–3.29 Å", "structure": {"cell_A": [[5.51, 0.0, 0.0], [0.0, 9.515, 0.0], [0.0, 0.0, 57.6]], "symbols": "O O La O Ga Ga O La O O O O La O Ga Ga O La O O O O La O Ga Ga O La O O O O La O Ga Ga O La O O O O La O Ga Ga O La O O O O La O Ga Ga O La O O O O La O Ga Ga O La O O O O La O Ga Ga O La O O O O La O Ga Ga O La O O S W S S W S S W S S W S S W S S W S S W S S W S S W S S W S S W S S W S S W S S W S S W S S W S S W S S W S S W S S W S S W S S W S S W S S W S", "substrate_atoms": 90, "positions_from_the_learned_potential_A": [[1.87, 9.0, 6.87], [5.1, 1.42, 6.65], [2.83, 1.56, 6.75], [1.74, 3.72, 6.78], [2.76, 4.68, 7.9], [0.24, 0.06, 7.72], [4.14, 5.79, 8.33], [2.73, 7.88, 8.77], [1.26, 1.2, 8.89], [3.32, 3.13, 8.85], [0.29, 8.03, 8.88], [3.96, 0.41, 8.86], [0.16, 3.27, 8.79], [1.48, 5.42, 9.08], [5.45, 6.35, 9.84], [2.82, 1.59, 9.98], [4.01, 7.24, 10.8], [5.48, 9.44, 10.96], [1.57, 2.73, 11.04], [5.13, 4.72, 10.93], [2.39, 0.01, 11.1], [4.3, 2.03, 11.16], [2.72, 4.86, 11.2], [1.24, 6.99, 11.3], [2.76, 7.94, 12.17], [0.0, 3.18, 12.17], [4.28, 8.88, 13.0], [2.78, 1.53, 13.19], [1.23, 4.29, 13.24], [3.14, 6.33, 13.25], [0.38, 1.63, 13.33], [3.99, 3.66, 13.33], [0.03, 6.42, 13.39], [1.52, 8.58, 13.57], [0.0, 0.01, 14.41], [2.76, 4.77, 14.41], [3.99, 0.95, 15.25], [5.48, 3.11, 15.43], [1.52, 5.88, 15.49], [5.13, 7.91, 15.49], [2.37, 3.21, 15.57], [4.28, 5.24, 15.58], [2.73, 8.01, 15.63], [1.23, 0.65, 15.82], [2.76, 1.59, 16.65], [0.0, 6.35, 16.65], [4.28, 2.54, 17.49], [2.78, 4.69, 17.67], [1.23, 7.46, 17.73], [3.14, 9.49, 17.73], [0.38, 4.79, 17.81], [3.99, 6.82, 17.82], [0.03, 0.08, 17.87], [1.52, 2.24, 18.06], [0.0, 3.18, 18.89], [2.76, 7.94, 18.89], [3.99, 4.12, 19.73], [5.48, 6.28, 19.92], [1.52, 9.05, 19.97], [5.13, 1.56, 19.97], [2.37, 6.38, 20.06], [4.28, 8.41, 20.06], [2.73, 1.66, 20.11], [1.23, 3.82, 20.3], [2.76, 4.77, 21.14], [5.5, 0.02, 21.18], [4.27, 5.72, 22.0], [2.79, 7.86, 22.11], [1.2, 1.18, 22.15], [3.11, 3.18, 22.2], [0.38, 7.99, 22.38], [3.92, 0.46, 22.25], [0.03, 3.28, 22.35], [1.51, 5.47, 22.51], [0.06, 6.36, 23.48], [2.68, 1.61, 23.33], [4.02, 7.26, 24.23], [5.36, 9.45, 24.57], [1.55, 2.8, 24.44], [5.22, 4.68, 24.41], [2.2, 0.04, 24.43], [4.25, 2.0, 24.37], [2.79, 4.82, 24.55], [1.36, 6.9, 25.0], [2.74, 8.02, 25.41], [5.28, 3.1, 25.56], [3.77, 8.99, 26.5], [2.69, 1.61, 26.62], [0.4, 1.65, 26.53], [3.68, 3.68, 26.44], [0.88, 4.8, 50.95], [5.48, 3.22, 49.39], [0.88, 4.8, 47.83], [5.48, 3.22, 44.78], [0.89, 4.8, 43.21], [5.48, 3.22, 41.65], [0.87, 4.8, 38.54], [5.46, 3.22, 36.98], [0.87, 4.8, 35.42], [4.54, 4.79, 32.41], [5.47, 6.37, 30.86], [4.55, 4.79, 29.29], [0.88, 7.98, 50.95], [5.48, 6.39, 49.39], [0.88, 7.98, 47.83], [5.48, 6.39, 44.78], [0.89, 7.98, 43.21], [5.48, 6.39, 41.65], [0.87, 7.97, 38.54], [5.46, 6.39, 36.98], [0.87, 7.97, 35.42], [4.54, 7.96, 32.41], [5.45, 0.02, 30.85], [4.55, 7.95, 29.3], [3.64, 6.39, 50.95], [2.72, 4.8, 49.39], [3.64, 6.39, 47.83], [2.72, 4.8, 44.78], [3.64, 6.39, 43.21], [2.72, 4.81, 41.65], [3.63, 6.39, 38.54], [2.71, 4.8, 36.98], [3.63, 6.39, 35.42], [1.8, 6.37, 32.41], [2.72, 7.95, 30.85], [1.8, 6.37, 29.29], [0.88, 1.63, 50.95], [5.48, 0.05, 49.39], [0.88, 1.63, 47.83], [5.48, 0.05, 44.78], [0.89, 1.63, 43.21], [5.48, 0.05, 41.65], [0.87, 1.63, 38.54], [5.46, 0.05, 36.98], [0.87, 1.63, 35.42], [4.54, 1.62, 32.41], [5.45, 3.2, 30.85], [4.53, 1.61, 29.3], [3.64, 0.05, 50.95], [2.72, 7.98, 49.39], [3.64, 0.05, 47.83], [2.72, 7.98, 44.78], [3.64, 0.05, 43.21], [2.72, 7.98, 41.65], [3.63, 0.04, 38.54], [2.71, 7.97, 36.98], [3.63, 0.04, 35.42], [1.79, 0.02, 32.41], [2.7, 1.61, 30.86], [1.78, 0.02, 29.3], [3.64, 3.22, 50.95], [2.72, 1.63, 49.39], [3.64, 3.22, 47.83], [2.72, 1.63, 44.78], [3.64, 3.22, 43.21], [2.72, 1.63, 41.65], [3.63, 3.22, 38.54], [2.71, 1.63, 36.98], [3.63, 3.22, 35.42], [1.79, 3.21, 32.4], [2.72, 4.79, 30.85], [1.78, 3.21, 29.3]], "relaxed_positions_A": [[1.87, 9.0, 6.87], [5.1, 1.42, 6.65], [2.83, 1.56, 6.75], [1.74, 3.72, 6.78], [2.76, 4.68, 7.9], [0.24, 0.06, 7.72], [4.14, 5.79, 8.33], [2.73, 7.88, 8.77], [1.26, 1.2, 8.89], [3.32, 3.13, 8.85], [0.29, 8.03, 8.88], [3.96, 0.41, 8.86], [0.16, 3.27, 8.79], [1.48, 5.42, 9.08], [5.45, 6.35, 9.84], [2.82, 1.59, 9.98], [4.01, 7.24, 10.8], [5.48, 9.44, 10.96], [1.57, 2.73, 11.04], [5.13, 4.72, 10.93], [2.39, 0.01, 11.1], [4.3, 2.03, 11.16], [2.72, 4.86, 11.2], [1.24, 6.99, 11.3], [2.76, 7.94, 12.17], [0.0, 3.18, 12.17], [4.28, 8.88, 13.0], [2.78, 1.53, 13.19], [1.23, 4.29, 13.24], [3.14, 6.33, 13.25], [0.38, 1.63, 13.33], [3.99, 3.66, 13.33], [0.03, 6.42, 13.39], [1.52, 8.58, 13.57], [0.0, 0.01, 14.41], [2.76, 4.77, 14.41], [3.99, 0.95, 15.25], [5.48, 3.11, 15.43], [1.52, 5.88, 15.49], [5.13, 7.91, 15.49], [2.37, 3.21, 15.57], [4.28, 5.24, 15.58], [2.73, 8.01, 15.63], [1.23, 0.65, 15.82], [2.76, 1.59, 16.65], [0.0, 6.35, 16.65], [4.28, 2.54, 17.49], [2.78, 4.69, 17.67], [1.23, 7.46, 17.73], [3.14, 9.49, 17.73], [0.38, 4.79, 17.81], [3.99, 6.82, 17.82], [0.03, 0.08, 17.87], [1.52, 2.24, 18.06], [0.0, 3.18, 18.89], [2.76, 7.94, 18.89], [3.99, 4.12, 19.73], [5.48, 6.28, 19.92], [1.52, 9.05, 19.97], [5.13, 1.56, 19.97], [2.37, 6.38, 20.06], [4.28, 8.41, 20.06], [2.73, 1.66, 20.11], [1.23, 3.82, 20.3], [2.76, 4.77, 21.13], [5.5, 0.01, 21.17], [4.27, 5.71, 22.01], [2.78, 7.86, 22.11], [1.2, 1.17, 22.18], [3.11, 3.18, 22.2], [0.38, 7.99, 22.38], [3.93, 0.46, 22.27], [0.02, 3.28, 22.33], [1.51, 5.47, 22.52], [0.05, 6.35, 23.47], [2.69, 1.61, 23.33], [4.03, 7.27, 24.24], [5.37, 9.45, 24.53], [1.55, 2.79, 24.46], [5.21, 4.67, 24.42], [2.21, 0.04, 24.45], [4.25, 1.99, 24.39], [2.78, 4.83, 24.56], [1.37, 6.91, 25.0], [2.75, 8.01, 25.41], [5.3, 3.1, 25.56], [3.75, 8.97, 26.54], [2.69, 1.61, 26.59], [0.39, 1.66, 26.56], [3.7, 3.67, 26.45], [0.87, 4.79, 51.13], [5.46, 3.2, 49.58], [0.87, 4.79, 48.02], [5.46, 3.2, 44.96], [0.87, 4.79, 43.4], [5.46, 3.2, 41.84], [0.86, 4.79, 38.73], [5.45, 3.2, 37.17], [0.86, 4.79, 35.6], [4.54, 4.78, 32.42], [5.46, 6.36, 30.86], [4.54, 4.79, 29.29], [0.87, 7.96, 51.13], [5.46, 6.37, 49.58], [0.87, 7.96, 48.02], [5.46, 6.37, 44.96], [0.87, 7.96, 43.4], [5.46, 6.37, 41.84], [0.86, 7.96, 38.73], [5.45, 6.37, 37.17], [0.86, 7.96, 35.6], [4.54, 7.95, 32.42], [5.44, 0.01, 30.86], [4.54, 7.93, 29.29], [3.62, 6.37, 51.13], [2.71, 4.79, 49.58], [3.62, 6.37, 48.02], [2.71, 4.79, 44.96], [3.63, 6.37, 43.4], [2.71, 4.79, 41.84], [3.61, 6.37, 38.73], [2.7, 4.79, 37.17], [3.61, 6.37, 35.6], [1.79, 6.36, 32.42], [2.71, 7.94, 30.85], [1.78, 6.36, 29.29], [0.87, 1.62, 51.13], [5.46, 0.03, 49.58], [0.87, 1.62, 48.02], [5.46, 0.03, 44.96], [0.87, 1.62, 43.4], [5.46, 0.03, 41.84], [0.86, 1.61, 38.73], [5.45, 0.03, 37.17], [0.86, 1.61, 35.6], [4.53, 1.6, 32.42], [5.45, 3.19, 30.86], [4.53, 1.6, 29.3], [3.62, 0.03, 51.13], [2.71, 7.96, 49.58], [3.62, 0.03, 48.02], [2.71, 7.96, 44.96], [3.63, 0.03, 43.4], [2.71, 7.96, 41.84], [3.61, 0.03, 38.73], [2.7, 7.96, 37.17], [3.61, 0.03, 35.6], [1.78, 0.01, 32.41], [2.7, 1.6, 30.86], [1.77, 0.0, 29.3], [3.62, 3.2, 51.13], [2.71, 1.62, 49.58], [3.62, 3.2, 48.02], [2.71, 1.62, 44.96], [3.63, 3.2, 43.4], [2.71, 1.62, 41.84], [3.61, 3.2, 38.73], [2.7, 1.62, 37.17], [3.61, 3.2, 35.6], [1.78, 3.19, 32.41], [2.71, 4.78, 30.85], [1.77, 3.2, 29.3]], "largest_force_eV_per_A": 0.013}, "notes_on_the_results": {"warnings": ["LaGaO₃'s bare levels, and so the dipole, are those of its partly filled plane, and may be far from a real surface's. So may the line-up, where the crystals hardly bond.", "The joined cell has rearranged, moving an atom of S in WS₂ by 1.8 Å, and another search could end elsewhere.", "Alone, the slab of WS₂ has rearranged, moving an atom of W by 1.8 Å, much as in the joined cell. Its bare levels are that slab's, and the work is measured against it."]}, "run_times": ["structure search with the learned potential PET-MAD and D3 (162 atoms): 617 s on 16 vCPUs (AMD EPYC).", "r²SCAN+rVV10 potentials and edges of a bulk crystal in our DFT code, 2 runs (6 to 20 atoms): 6 to 7 s each on 16 vCPUs (AMD EPYC).", "HSE06 band edges of a bulk crystal in our DFT code (20 atoms): 12 s on 60 vCPUs (AMD EPYC).", "HSE06 band edges of a bulk crystal in our DFT code (6 atoms): 10 s on 16 vCPUs (AMD EPYC).", "r²SCAN+rVV10 relaxation of a slab in our DFT code, 7 runs (72 to 162 atoms): 62 to 2,619 s each on 16 vCPUs (AMD EPYC, Intel Xeon).", "r²SCAN+rVV10 single point of a slab in our DFT code, 7 runs (72 to 162 atoms): 34 to 273 s each on 16 vCPUs (AMD EPYC, Intel Xeon)."]}